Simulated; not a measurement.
{"series": "Thermal ALD on Ru(10-11) from Ru(dmbd)(CO)3", "what_changes": "the co-reactant", "about": "These values are gathered from the members' own records, and the series may have further members that aren't given here. A pair of members is compared in the methods that have both. The methods disagree on it if two put it in opposite orders, each by more than any stated margin, and it's otherwise too close to tell if one is within that margin. Signs are counted likewise. A percentage is null where the mean size is within the margin. Agreement between methods doesn't show that they're right.", "quantities": [{"quantity": "the lowest temperature at which the film grows, limited or not, in K", "methods_and_checks": ["Our own mean-field simulations of thermal ALD on one face of the film, every 25 °C from 50 to 650 °C, with rate constants from plane-wave DFT: rev-vdW-DF2's structures and vibrations, and each functional's single points. Doses are 10 Pa of the precursor for 2 s and 100 Pa of each co-reactant for 10 s. optB88-vdW is close kin to rev-vdW-DF2, and RPBE has no dispersion, which can give a molecule a false barrier to landing. The model has only the film's own surface and buries free carbon only where a quantity says so, so it can miss the decomposition that ends a real window. It assumes that by-products never return, so that an uphill cycle can run, that a dose of Si or B limits itself, and that just one layer of a compound film can react in a cycle, and mixes freely. It also assumes that H and a co-reactant's own species don't crowd the precursor's, though in DFT's layers they do. Many windows rest on that, so a note gives rev-vdW-DF2's value with shared crowding where it differs. Each cycle has its own list of steps, whose choice can change a carbon-bearing precursor's growth hundreds of times, and decide whether there is any. A full layer can jam, since a step's products need their whole size in it, which can give a false lack of growth. Growth can be very sensitive to those sizes: making one residue 7% smaller cut one cycle's a hundredfold, and giving fragments that differ only in H their own sizes, in place of one, moved some onsets by over 200 K, in several functionals alike. Growth counts as the film's where it's near its composition, the precursor doesn't go on depositing with its residues, and no one foreign solid stays favoured, with over one atom a nm² of its foreign elements on the face, through all the doses (in unlimited growth, the precursor's) of the last cycle, or of most of the last ones where they swing. One usually is after some dose, so a real film may be impure. Growth doesn't count as self-limited where a longer dose of the precursor, or of a co-reactant with Al or Zn, was found to raise the deposit steeply, to several layers. All four functionals put every checked deposition from a halide, a carbonyl or RuO4 too far uphill, by about half of its enthalpy's mean size, so a lack of growth, or etching, may be false even where they agree. This model missed our pass mark against published processes (70% of each outcome right, and temperatures within 50 K, better than guessing their median and 75% in order). So did an earlier version, whose cases guided its changes. It ran at its own doses, on flat faces, and is fitted to no case, but wasn't built blind to any. Growth counted, self-limited or not, at any temperature that the paper tried, unless one foreign solid stayed favoured. The figures are rev-vdW-DF2's. Its new cases are too few for a pass. Of 6 processes that grew the metal, it grew it in 3, but all of those are just old cases with one more dose. In 6 that grew an oxide or a nitride, it grew no metal, but nothing else either. For 7 precursors, its temperatures of decomposition were a mean 219 K from the published ones (42% of the absolute temperature; +162 K with its sign), or 120 K (23%; +40 K) if their carbon can become graphite, against 85 K for guessing their median. Many of the published ones are only upper bounds, and one is disputed. On the old cases, which are no test of the changes, it grew the metal in 19 of the 24 that did (RPBE in 4, and rev-vdW-DF2 in 2 if every adsorbate crowds every other), and wrongly in 3 of the 11 that didn't. It was off by 78 K (16%; +58 K) in 18 lowest reported temperatures of growth, against 47 K for guessing, and by 267 K (50%; +255 K) in 8 of decomposition, or 126 K (24%; +37 K) with graphite, against 86 K. Temperatures outside 50 to 650 °C count as those ends, and without graphite 9 of the 15 precursors didn't decompose below 650 °C. Most of the processes that grew the metal burn the ligands of Ru, Rh or Ir, and none confirms the model's growth from a chloride, or of a silicide or an aluminide. The model also missed our pass mark on published processes for Co, Cu, Ni, Pt, W and four nitrides, with no silicide or aluminide among them. They were listed beforehand, but the model was then changed after runs on closely related cycles, and a few weren't calculated. In rev-vdW-DF2 it grew the metal in 13 of 15 that did (7 if every adsorbate crowds every other, and 4 in RPBE), though two of those were only a Cu precursor's own decomposition. The count stayed at 13 until more of nitrogen's steps were added, which made it 14, but that came after these results had been seen, so the gain is no test. It grew the metal in just 2 of 12 more that had been set aside as poorer tests. It grew a conducting nitride in 2 of 10 that did, and only from 450 °C. Of 28 that gave an oxide, another nitride or nothing, it wrongly grew the conductor in 11 (4 with that crowding), and nothing in 14. With O₂ or O₃ as the only co-reactant, all 12 processes of Co, Cu, Ni and W really gave oxides, but it gave the metal in 7. It was off by a mean 122 K (23% of the absolute temperature; +89 K with its sign) in 11 lowest reported temperatures of growth, most of all on the nitrides, against 79 K for guessing their median. In 11 temperatures of decomposition, many only bounds and none on Cu or Ni, it was off by 264 K (51%; +264 K), or 135 K (26%; +84 K) with graphite, against 66 K. Those figures count as 650 °C the 2 that didn't grow below that, and the 7 that didn't decompose (1 with graphite)."], "members": [{"member": "CH3OH", "note": "None up to 923 K in rev-vdW-DF2, r²SCAN+rVV10, optB88-vdW and RPBE. As the precursor lands, a ligand already lets go of much of its hold on the metal, so its binding includes that, and its first barriers aren't those of the whole molecule. Whether a search finds such a form is partly chance, and can make similar precursors' binding differ by over 2 eV. The precursor's carbon has no sink in the model's main runs, so any that stays shuts the face, and limits the growth by assumption. A lack of deposition by the precursor alone, or a window's upper end, is therefore no sign that it's stable. In the other limit, if its carbon can also become graphite with no barrier, which may be too easy, the precursor alone first goes on depositing at 275 °C in rev-vdW-DF2. Only bare C atoms and chains become graphite, so any other fragments can jam the face, and delay that by over 100 K."}, {"member": "H2", "note": "None up to 923 K in rev-vdW-DF2, r²SCAN+rVV10, optB88-vdW and RPBE. The cycles already deposit from 473 K in rev-vdW-DF2 (solid C), 473 K in r²SCAN+rVV10 (solid C) and 498 K in optB88-vdW (solid C), and only the favouring of that solid keeps this from counting. How much of it would form wasn't calculated. As the precursor lands, a ligand already lets go of much of its hold on the metal, so its binding includes that, and its first barriers aren't those of the whole molecule. Whether a search finds such a form is partly chance, and can make similar precursors' binding differ by over 2 eV. The precursor's carbon has no sink in the model's main runs, so any that stays shuts the face, and limits the growth by assumption. A lack of deposition by the precursor alone, or a window's upper end, is therefore no sign that it's stable. In the other limit, if its carbon can also become graphite with no barrier, which may be too easy, the precursor alone first goes on depositing at 275 °C in rev-vdW-DF2. Only bare C atoms and chains become graphite, so any other fragments can jam the face, and delay that by over 100 K."}, {"member": "H2O", "note": "With shared crowding, none. The cycles already deposit from 498 K in rev-vdW-DF2 (solid C) and 523 K in r²SCAN+rVV10 (solid C), and only the favouring of that solid keeps this from counting. How much of it would form wasn't calculated. At 350 °C rev-vdW-DF2 favours solid C after Ru(dmbd)(CO)3, by 0.75 eV an atom; and RuO2 after H2O, by 0.14 eV an atom. The model keeps such atoms on top, for another dose to remove, so a real film may be less pure, or that solid. As the precursor lands, a ligand already lets go of much of its hold on the metal, so its binding includes that, and its first barriers aren't those of the whole molecule. Whether a search finds such a form is partly chance, and can make similar precursors' binding differ by over 2 eV. The precursor's carbon has no sink in the model's main runs, so any that stays shuts the face, and limits the growth by assumption. A lack of deposition by the precursor alone, or a window's upper end, is therefore no sign that it's stable. In the other limit, if its carbon can also become graphite with no barrier, which may be too easy, the precursor alone first goes on depositing at 275 °C in rev-vdW-DF2. Only bare C atoms and chains become graphite, so any other fragments can jam the face, and delay that by over 100 K.", "rev-vdW-DF2": 548.0, "r²SCAN+rVV10": 548.0, "optB88-vdW": 523.0, "RPBE": 623.0}, {"member": "HCOOH", "note": "With shared crowding, 648 K. The cycles already deposit from 548 K in rev-vdW-DF2 (solid C), 573 K in r²SCAN+rVV10 (solid C) and 548 K in optB88-vdW (solid C), and only the favouring of that solid keeps this from counting. How much of it would form wasn't calculated. At 375 °C rev-vdW-DF2 favours solid C after Ru(dmbd)(CO)3, by 0.77 eV an atom. The model keeps such atoms on top, for another dose to remove, so a real film may be less pure, or that solid. As the precursor lands, a ligand already lets go of much of its hold on the metal, so its binding includes that, and its first barriers aren't those of the whole molecule. Whether a search finds such a form is partly chance, and can make similar precursors' binding differ by over 2 eV. The precursor's carbon has no sink in the model's main runs, so any that stays shuts the face, and limits the growth by assumption. A lack of deposition by the precursor alone, or a window's upper end, is therefore no sign that it's stable. In the other limit, if its carbon can also become graphite with no barrier, which may be too easy, the precursor alone first goes on depositing at 275 °C in rev-vdW-DF2. Only bare C atoms and chains become graphite, so any other fragments can jam the face, and delay that by over 100 K.", "rev-vdW-DF2": 598.0, "r²SCAN+rVV10": 648.0, "optB88-vdW": 598.0, "RPBE": 623.0}, {"member": "N2H4", "note": "With shared crowding, 723 K. The cycles already deposit from 598 K in rev-vdW-DF2 (solid C) and 623 K in r²SCAN+rVV10 (solid C), and only the favouring of that solid keeps this from counting. How much of it would form wasn't calculated. At 375 °C rev-vdW-DF2 favours solid C after Ru(dmbd)(CO)3, by 0.86 eV an atom. The model keeps such atoms on top, for another dose to remove, so a real film may be less pure, or that solid. As the precursor lands, a ligand already lets go of much of its hold on the metal, so its binding includes that, and its first barriers aren't those of the whole molecule. Whether a search finds such a form is partly chance, and can make similar precursors' binding differ by over 2 eV. The precursor's carbon has no sink in the model's main runs, so any that stays shuts the face, and limits the growth by assumption. A lack of deposition by the precursor alone, or a window's upper end, is therefore no sign that it's stable. In the other limit, if its carbon can also become graphite with no barrier, which may be too easy, the precursor alone first goes on depositing at 275 °C in rev-vdW-DF2. Only bare C atoms and chains become graphite, so any other fragments can jam the face, and delay that by over 100 K.", "rev-vdW-DF2": 623.0, "r²SCAN+rVV10": 648.0, "optB88-vdW": 623.0, "RPBE": 598.0}, {"member": "NH3", "note": "With shared crowding, none. The cycles already deposit from 623 K in rev-vdW-DF2 (solid C), 648 K in r²SCAN+rVV10 (solid C) and 648 K in optB88-vdW (solid C), and only the favouring of that solid keeps this from counting. How much of it would form wasn't calculated. At 400 °C rev-vdW-DF2 favours solid C after Ru(dmbd)(CO)3, by 0.88 eV an atom. The model keeps such atoms on top, for another dose to remove, so a real film may be less pure, or that solid. As the precursor lands, a ligand already lets go of much of its hold on the metal, so its binding includes that, and its first barriers aren't those of the whole molecule. Whether a search finds such a form is partly chance, and can make similar precursors' binding differ by over 2 eV. The precursor's carbon has no sink in the model's main runs, so any that stays shuts the face, and limits the growth by assumption. A lack of deposition by the precursor alone, or a window's upper end, is therefore no sign that it's stable. In the other limit, if its carbon can also become graphite with no barrier, which may be too easy, the precursor alone first goes on depositing at 275 °C in rev-vdW-DF2. Only bare C atoms and chains become graphite, so any other fragments can jam the face, and delay that by over 100 K.", "rev-vdW-DF2": 648.0, "r²SCAN+rVV10": 673.0, "optB88-vdW": 673.0, "RPBE": 748.0}, {"member": "O2", "note": "With shared crowding, none. At 300 °C rev-vdW-DF2 favours solid C after Ru(dmbd)(CO)3, by 0.75 eV an atom; and RuO2 after O2, by 0.68 eV an atom. The model keeps such atoms on top, for another dose to remove, so a real film may be less pure, or that solid. As the precursor lands, a ligand already lets go of much of its hold on the metal, so its binding includes that, and its first barriers aren't those of the whole molecule. Whether a search finds such a form is partly chance, and can make similar precursors' binding differ by over 2 eV. The precursor's carbon has no sink in the model's main runs, so any that stays shuts the face, and limits the growth by assumption. A lack of deposition by the precursor alone, or a window's upper end, is therefore no sign that it's stable. In the other limit, if its carbon can also become graphite with no barrier, which may be too easy, the precursor alone first goes on depositing at 275 °C in rev-vdW-DF2. Only bare C atoms and chains become graphite, so any other fragments can jam the face, and delay that by over 100 K. RuO3 leaves as fast as its vapour pressure in the model allows at 625 to 650 °C in r²SCAN+rVV10. That rate is an upper bound, and the pressure can be several powers of ten off, so any etching, onset or end of growth there is unsure. Near or below the simulated amounts of O*, DFT's layers rebuild the face or react, so their saturation is unsure, and a real face may go on reacting.", "rev-vdW-DF2": 348.0, "r²SCAN+rVV10": 373.0, "optB88-vdW": 373.0, "RPBE": 448.0}, {"member": "O2 and then H2", "note": "Perhaps lower in rev-vdW-DF2. With shared crowding, 648 K. At 225 °C rev-vdW-DF2 favours solid C after Ru(dmbd)(CO)3, by 0.75 eV an atom; and RuO2 after O2, by 0.74 eV an atom. The model keeps such atoms on top, for another dose to remove, so a real film may be less pure, or that solid. As the precursor lands, a ligand already lets go of much of its hold on the metal, so its binding includes that, and its first barriers aren't those of the whole molecule. Whether a search finds such a form is partly chance, and can make similar precursors' binding differ by over 2 eV. The precursor's carbon has no sink in the model's main runs, so any that stays shuts the face, and limits the growth by assumption. A lack of deposition by the precursor alone, or a window's upper end, is therefore no sign that it's stable. In the other limit, if its carbon can also become graphite with no barrier, which may be too easy, the precursor alone first goes on depositing at 275 °C in rev-vdW-DF2. Only bare C atoms and chains become graphite, so any other fragments can jam the face, and delay that by over 100 K. RuO3 leaves as fast as its vapour pressure in the model allows at 625 to 650 °C in r²SCAN+rVV10. That rate is an upper bound, and the pressure can be several powers of ten off, so any etching, onset or end of growth there is unsure. At 150 to 200 °C in rev-vdW-DF2; 175 to 225 °C in r²SCAN+rVV10; 75 and 150 to 225 °C in optB88-vdW; 100 °C in RPBE the cycles don't settle, but swing, and their mean is given. Such swings need the model's uniform layer, and may not be real. Near or below the simulated amounts of O*, DFT's layers rebuild the face or react, so their saturation is unsure, and a real face may go on reacting.", "rev-vdW-DF2": 323.0, "r²SCAN+rVV10": 348.0, "optB88-vdW": 348.0, "RPBE": 348.0}, {"member": "O3", "note": "With shared crowding, none. At 300 °C rev-vdW-DF2 favours solid C after Ru(dmbd)(CO)3, by 0.75 eV an atom; and RuO2 after O3, by 0.71 eV an atom. The model keeps such atoms on top, for another dose to remove, so a real film may be less pure, or that solid. As the precursor lands, a ligand already lets go of much of its hold on the metal, so its binding includes that, and its first barriers aren't those of the whole molecule. Whether a search finds such a form is partly chance, and can make similar precursors' binding differ by over 2 eV. The precursor's carbon has no sink in the model's main runs, so any that stays shuts the face, and limits the growth by assumption. A lack of deposition by the precursor alone, or a window's upper end, is therefore no sign that it's stable. In the other limit, if its carbon can also become graphite with no barrier, which may be too easy, the precursor alone first goes on depositing at 275 °C in rev-vdW-DF2. Only bare C atoms and chains become graphite, so any other fragments can jam the face, and delay that by over 100 K. RuO3 leaves as fast as its vapour pressure in the model allows at 650 °C in r²SCAN+rVV10. That rate is an upper bound, and the pressure can be several powers of ten off, so any etching, onset or end of growth there is unsure. Near or below the simulated amounts of O*, DFT's layers rebuild the face or react, so their saturation is unsure, and a real face may go on reacting.", "rev-vdW-DF2": 348.0, "r²SCAN+rVV10": 373.0, "optB88-vdW": 373.0, "RPBE": 448.0}, {"member": "O3 and then H2", "note": "Perhaps lower in rev-vdW-DF2. With shared crowding, 648 K. At 225 °C rev-vdW-DF2 favours solid C after Ru(dmbd)(CO)3, by 0.75 eV an atom; and RuO2 after O3, by 0.77 eV an atom. The model keeps such atoms on top, for another dose to remove, so a real film may be less pure, or that solid. As the precursor lands, a ligand already lets go of much of its hold on the metal, so its binding includes that, and its first barriers aren't those of the whole molecule. Whether a search finds such a form is partly chance, and can make similar precursors' binding differ by over 2 eV. The precursor's carbon has no sink in the model's main runs, so any that stays shuts the face, and limits the growth by assumption. A lack of deposition by the precursor alone, or a window's upper end, is therefore no sign that it's stable. In the other limit, if its carbon can also become graphite with no barrier, which may be too easy, the precursor alone first goes on depositing at 275 °C in rev-vdW-DF2. Only bare C atoms and chains become graphite, so any other fragments can jam the face, and delay that by over 100 K. RuO3 leaves as fast as its vapour pressure in the model allows at 650 °C in r²SCAN+rVV10. That rate is an upper bound, and the pressure can be several powers of ten off, so any etching, onset or end of growth there is unsure. At 150 to 200 °C in rev-vdW-DF2; 175 to 225 °C in r²SCAN+rVV10; 150 to 225 °C in optB88-vdW; 150 °C in RPBE the cycles don't settle, but swing, and their mean is given. Such swings need the model's uniform layer, and may not be real. Near or below the simulated amounts of O*, DFT's layers rebuild the face or react, so their saturation is unsure, and a real face may go on reacting.", "rev-vdW-DF2": 323.0, "r²SCAN+rVV10": 348.0, "optB88-vdW": 348.0, "RPBE": 348.0}], "agreement": {"margin": 25.0, "all methods but RPBE": {"on_each_member's_sign": {"agree": 8, "disagree": 0}, "on_each_pair's_order": {"agree": 19, "disagree": 0, "too_close_to_tell": 9}}, "all methods": {"on_each_member's_sign": {"agree": 8, "disagree": 0}, "on_each_pair's_order": {"agree": 17, "disagree": 0, "too_close_to_tell": 11}}, "r²SCAN+rVV10 against rev-vdW-DF2": {"on_each_member's_sign": {"agree": 8, "disagree": 0}, "on_each_pair's_order": {"agree": 19, "disagree": 0, "too_close_to_tell": 9}, "mean_difference": 25.0, "mean_absolute_difference_as_percent_of_the_mean_size": 5.3, "mean_absolute_difference_in_changes_between_members_as_percent_of_their_mean_size": 7.4}, "optB88-vdW against rev-vdW-DF2": {"on_each_member's_sign": {"agree": 8, "disagree": 0}, "on_each_pair's_order": {"agree": 20, "disagree": 0, "too_close_to_tell": 8}, "mean_difference": 12.5, "mean_absolute_difference_as_percent_of_the_mean_size": 4.0, "mean_absolute_difference_in_changes_between_members_as_percent_of_their_mean_size": 11.6}, "RPBE against rev-vdW-DF2": {"on_each_member's_sign": {"agree": 8, "disagree": 0}, "on_each_pair's_order": {"agree": 18, "disagree": 0, "too_close_to_tell": 10}, "mean_difference": 53.1, "mean_absolute_difference_as_percent_of_the_mean_size": 12.6, "mean_absolute_difference_in_changes_between_members_as_percent_of_their_mean_size": 32.3}}}, {"quantity": "the width of the film's window of self-limited growth up to 400 °C, in K (25 for each temperature in it)", "methods_and_checks": ["Our own mean-field simulations of thermal ALD on one face of the film, every 25 °C from 50 to 650 °C, with rate constants from plane-wave DFT: rev-vdW-DF2's structures and vibrations, and each functional's single points. Doses are 10 Pa of the precursor for 2 s and 100 Pa of each co-reactant for 10 s. optB88-vdW is close kin to rev-vdW-DF2, and RPBE has no dispersion, which can give a molecule a false barrier to landing. The model has only the film's own surface and buries free carbon only where a quantity says so, so it can miss the decomposition that ends a real window. It assumes that by-products never return, so that an uphill cycle can run, that a dose of Si or B limits itself, and that just one layer of a compound film can react in a cycle, and mixes freely. It also assumes that H and a co-reactant's own species don't crowd the precursor's, though in DFT's layers they do. Many windows rest on that, so a note gives rev-vdW-DF2's value with shared crowding where it differs. Each cycle has its own list of steps, whose choice can change a carbon-bearing precursor's growth hundreds of times, and decide whether there is any. A full layer can jam, since a step's products need their whole size in it, which can give a false lack of growth. Growth can be very sensitive to those sizes: making one residue 7% smaller cut one cycle's a hundredfold, and giving fragments that differ only in H their own sizes, in place of one, moved some onsets by over 200 K, in several functionals alike. Growth counts as the film's where it's near its composition, the precursor doesn't go on depositing with its residues, and no one foreign solid stays favoured, with over one atom a nm² of its foreign elements on the face, through all the doses (in unlimited growth, the precursor's) of the last cycle, or of most of the last ones where they swing. One usually is after some dose, so a real film may be impure. Growth doesn't count as self-limited where a longer dose of the precursor, or of a co-reactant with Al or Zn, was found to raise the deposit steeply, to several layers. All four functionals put every checked deposition from a halide, a carbonyl or RuO4 too far uphill, by about half of its enthalpy's mean size, so a lack of growth, or etching, may be false even where they agree. This model missed our pass mark against published processes (70% of each outcome right, and temperatures within 50 K, better than guessing their median and 75% in order). So did an earlier version, whose cases guided its changes. It ran at its own doses, on flat faces, and is fitted to no case, but wasn't built blind to any. Growth counted, self-limited or not, at any temperature that the paper tried, unless one foreign solid stayed favoured. The figures are rev-vdW-DF2's. Its new cases are too few for a pass. Of 6 processes that grew the metal, it grew it in 3, but all of those are just old cases with one more dose. In 6 that grew an oxide or a nitride, it grew no metal, but nothing else either. For 7 precursors, its temperatures of decomposition were a mean 219 K from the published ones (42% of the absolute temperature; +162 K with its sign), or 120 K (23%; +40 K) if their carbon can become graphite, against 85 K for guessing their median. Many of the published ones are only upper bounds, and one is disputed. On the old cases, which are no test of the changes, it grew the metal in 19 of the 24 that did (RPBE in 4, and rev-vdW-DF2 in 2 if every adsorbate crowds every other), and wrongly in 3 of the 11 that didn't. It was off by 78 K (16%; +58 K) in 18 lowest reported temperatures of growth, against 47 K for guessing, and by 267 K (50%; +255 K) in 8 of decomposition, or 126 K (24%; +37 K) with graphite, against 86 K. Temperatures outside 50 to 650 °C count as those ends, and without graphite 9 of the 15 precursors didn't decompose below 650 °C. Most of the processes that grew the metal burn the ligands of Ru, Rh or Ir, and none confirms the model's growth from a chloride, or of a silicide or an aluminide. The model also missed our pass mark on published processes for Co, Cu, Ni, Pt, W and four nitrides, with no silicide or aluminide among them. They were listed beforehand, but the model was then changed after runs on closely related cycles, and a few weren't calculated. In rev-vdW-DF2 it grew the metal in 13 of 15 that did (7 if every adsorbate crowds every other, and 4 in RPBE), though two of those were only a Cu precursor's own decomposition. The count stayed at 13 until more of nitrogen's steps were added, which made it 14, but that came after these results had been seen, so the gain is no test. It grew the metal in just 2 of 12 more that had been set aside as poorer tests. It grew a conducting nitride in 2 of 10 that did, and only from 450 °C. Of 28 that gave an oxide, another nitride or nothing, it wrongly grew the conductor in 11 (4 with that crowding), and nothing in 14. With O₂ or O₃ as the only co-reactant, all 12 processes of Co, Cu, Ni and W really gave oxides, but it gave the metal in 7. It was off by a mean 122 K (23% of the absolute temperature; +89 K with its sign) in 11 lowest reported temperatures of growth, most of all on the nitrides, against 79 K for guessing their median. In 11 temperatures of decomposition, many only bounds and none on Cu or Ni, it was off by 264 K (51%; +264 K), or 135 K (26%; +84 K) with graphite, against 66 K. Those figures count as 650 °C the 2 that didn't grow below that, and the 7 that didn't decompose (1 with graphite)."], "members": [{"member": "CH3OH", "note": "As the precursor lands, a ligand already lets go of much of its hold on the metal, so its binding includes that, and its first barriers aren't those of the whole molecule. Whether a search finds such a form is partly chance, and can make similar precursors' binding differ by over 2 eV. The precursor's carbon has no sink in the model's main runs, so any that stays shuts the face, and limits the growth by assumption. A lack of deposition by the precursor alone, or a window's upper end, is therefore no sign that it's stable. In the other limit, if its carbon can also become graphite with no barrier, which may be too easy, the precursor alone first goes on depositing at 275 °C in rev-vdW-DF2. Only bare C atoms and chains become graphite, so any other fragments can jam the face, and delay that by over 100 K.", "rev-vdW-DF2": 0.0, "r²SCAN+rVV10": 0.0, "optB88-vdW": 0.0, "RPBE": 0.0}, {"member": "H2", "note": "As the precursor lands, a ligand already lets go of much of its hold on the metal, so its binding includes that, and its first barriers aren't those of the whole molecule. Whether a search finds such a form is partly chance, and can make similar precursors' binding differ by over 2 eV. The precursor's carbon has no sink in the model's main runs, so any that stays shuts the face, and limits the growth by assumption. A lack of deposition by the precursor alone, or a window's upper end, is therefore no sign that it's stable. In the other limit, if its carbon can also become graphite with no barrier, which may be too easy, the precursor alone first goes on depositing at 275 °C in rev-vdW-DF2. Only bare C atoms and chains become graphite, so any other fragments can jam the face, and delay that by over 100 K.", "rev-vdW-DF2": 0.0, "r²SCAN+rVV10": 0.0, "optB88-vdW": 0.0, "RPBE": 0.0}, {"member": "H2O", "note": "With shared crowding, 0 K. The precursor's own deposition leaves 0 K of rev-vdW-DF2's window if its carbon can also become graphite with no barrier. At 350 °C rev-vdW-DF2 favours solid C after Ru(dmbd)(CO)3, by 0.75 eV an atom; and RuO2 after H2O, by 0.14 eV an atom. The model keeps such atoms on top, for another dose to remove, so a real film may be less pure, or that solid. As the precursor lands, a ligand already lets go of much of its hold on the metal, so its binding includes that, and its first barriers aren't those of the whole molecule. Whether a search finds such a form is partly chance, and can make similar precursors' binding differ by over 2 eV. The precursor's carbon has no sink in the model's main runs, so any that stays shuts the face, and limits the growth by assumption. A lack of deposition by the precursor alone, or a window's upper end, is therefore no sign that it's stable. In the other limit, if its carbon can also become graphite with no barrier, which may be too easy, the precursor alone first goes on depositing at 275 °C in rev-vdW-DF2. Only bare C atoms and chains become graphite, so any other fragments can jam the face, and delay that by over 100 K.", "rev-vdW-DF2": 150.0, "r²SCAN+rVV10": 150.0, "optB88-vdW": 175.0, "RPBE": 75.0}, {"member": "HCOOH", "note": "With shared crowding, 50 K. The precursor's own deposition leaves 0 K of rev-vdW-DF2's window if its carbon can also become graphite with no barrier. At 375 °C rev-vdW-DF2 favours solid C after Ru(dmbd)(CO)3, by 0.77 eV an atom. The model keeps such atoms on top, for another dose to remove, so a real film may be less pure, or that solid. As the precursor lands, a ligand already lets go of much of its hold on the metal, so its binding includes that, and its first barriers aren't those of the whole molecule. Whether a search finds such a form is partly chance, and can make similar precursors' binding differ by over 2 eV. The precursor's carbon has no sink in the model's main runs, so any that stays shuts the face, and limits the growth by assumption. A lack of deposition by the precursor alone, or a window's upper end, is therefore no sign that it's stable. In the other limit, if its carbon can also become graphite with no barrier, which may be too easy, the precursor alone first goes on depositing at 275 °C in rev-vdW-DF2. Only bare C atoms and chains become graphite, so any other fragments can jam the face, and delay that by over 100 K.", "rev-vdW-DF2": 100.0, "r²SCAN+rVV10": 50.0, "optB88-vdW": 100.0, "RPBE": 75.0}, {"member": "N2H4", "note": "With shared crowding, 0 K. The precursor's own deposition leaves 0 K of rev-vdW-DF2's window if its carbon can also become graphite with no barrier. At 375 °C rev-vdW-DF2 favours solid C after Ru(dmbd)(CO)3, by 0.86 eV an atom. The model keeps such atoms on top, for another dose to remove, so a real film may be less pure, or that solid. As the precursor lands, a ligand already lets go of much of its hold on the metal, so its binding includes that, and its first barriers aren't those of the whole molecule. Whether a search finds such a form is partly chance, and can make similar precursors' binding differ by over 2 eV. The precursor's carbon has no sink in the model's main runs, so any that stays shuts the face, and limits the growth by assumption. A lack of deposition by the precursor alone, or a window's upper end, is therefore no sign that it's stable. In the other limit, if its carbon can also become graphite with no barrier, which may be too easy, the precursor alone first goes on depositing at 275 °C in rev-vdW-DF2. Only bare C atoms and chains become graphite, so any other fragments can jam the face, and delay that by over 100 K.", "rev-vdW-DF2": 75.0, "r²SCAN+rVV10": 50.0, "optB88-vdW": 75.0, "RPBE": 100.0}, {"member": "NH3", "note": "With shared crowding, 0 K. The precursor's own deposition leaves 0 K of rev-vdW-DF2's window if its carbon can also become graphite with no barrier. At 400 °C rev-vdW-DF2 favours solid C after Ru(dmbd)(CO)3, by 0.88 eV an atom. The model keeps such atoms on top, for another dose to remove, so a real film may be less pure, or that solid. As the precursor lands, a ligand already lets go of much of its hold on the metal, so its binding includes that, and its first barriers aren't those of the whole molecule. Whether a search finds such a form is partly chance, and can make similar precursors' binding differ by over 2 eV. The precursor's carbon has no sink in the model's main runs, so any that stays shuts the face, and limits the growth by assumption. A lack of deposition by the precursor alone, or a window's upper end, is therefore no sign that it's stable. In the other limit, if its carbon can also become graphite with no barrier, which may be too easy, the precursor alone first goes on depositing at 275 °C in rev-vdW-DF2. Only bare C atoms and chains become graphite, so any other fragments can jam the face, and delay that by over 100 K.", "rev-vdW-DF2": 50.0, "r²SCAN+rVV10": 25.0, "optB88-vdW": 25.0, "RPBE": 0.0}, {"member": "O2", "note": "With shared crowding, 0 K. The precursor's own deposition leaves 100 K of rev-vdW-DF2's window if its carbon can also become graphite with no barrier. At 300 °C rev-vdW-DF2 favours solid C after Ru(dmbd)(CO)3, by 0.75 eV an atom; and RuO2 after O2, by 0.68 eV an atom. The model keeps such atoms on top, for another dose to remove, so a real film may be less pure, or that solid. As the precursor lands, a ligand already lets go of much of its hold on the metal, so its binding includes that, and its first barriers aren't those of the whole molecule. Whether a search finds such a form is partly chance, and can make similar precursors' binding differ by over 2 eV. The precursor's carbon has no sink in the model's main runs, so any that stays shuts the face, and limits the growth by assumption. A lack of deposition by the precursor alone, or a window's upper end, is therefore no sign that it's stable. In the other limit, if its carbon can also become graphite with no barrier, which may be too easy, the precursor alone first goes on depositing at 275 °C in rev-vdW-DF2. Only bare C atoms and chains become graphite, so any other fragments can jam the face, and delay that by over 100 K. RuO3 leaves as fast as its vapour pressure in the model allows at 625 to 650 °C in r²SCAN+rVV10. That rate is an upper bound, and the pressure can be several powers of ten off, so any etching, onset or end of growth there is unsure. Near or below the simulated amounts of O*, DFT's layers rebuild the face or react, so their saturation is unsure, and a real face may go on reacting.", "rev-vdW-DF2": 250.0, "r²SCAN+rVV10": 250.0, "optB88-vdW": 200.0, "RPBE": 250.0}, {"member": "O2 and then H2", "note": "With shared crowding, 50 K. The precursor's own deposition leaves 225 K of rev-vdW-DF2's window if its carbon can also become graphite with no barrier. At 225 °C rev-vdW-DF2 favours solid C after Ru(dmbd)(CO)3, by 0.75 eV an atom; and RuO2 after O2, by 0.74 eV an atom. The model keeps such atoms on top, for another dose to remove, so a real film may be less pure, or that solid. As the precursor lands, a ligand already lets go of much of its hold on the metal, so its binding includes that, and its first barriers aren't those of the whole molecule. Whether a search finds such a form is partly chance, and can make similar precursors' binding differ by over 2 eV. The precursor's carbon has no sink in the model's main runs, so any that stays shuts the face, and limits the growth by assumption. A lack of deposition by the precursor alone, or a window's upper end, is therefore no sign that it's stable. In the other limit, if its carbon can also become graphite with no barrier, which may be too easy, the precursor alone first goes on depositing at 275 °C in rev-vdW-DF2. Only bare C atoms and chains become graphite, so any other fragments can jam the face, and delay that by over 100 K. RuO3 leaves as fast as its vapour pressure in the model allows at 625 to 650 °C in r²SCAN+rVV10. That rate is an upper bound, and the pressure can be several powers of ten off, so any etching, onset or end of growth there is unsure. At 150 to 200 °C in rev-vdW-DF2; 175 to 225 °C in r²SCAN+rVV10; 75 and 150 to 225 °C in optB88-vdW; 100 °C in RPBE the cycles don't settle, but swing, and their mean is given. Such swings need the model's uniform layer, and may not be real. Near or below the simulated amounts of O*, DFT's layers rebuild the face or react, so their saturation is unsure, and a real face may go on reacting.", "rev-vdW-DF2": 375.0, "r²SCAN+rVV10": 350.0, "optB88-vdW": 350.0, "RPBE": 350.0}, {"member": "O3", "note": "With shared crowding, 0 K. The precursor's own deposition leaves 100 K of rev-vdW-DF2's window if its carbon can also become graphite with no barrier. At 300 °C rev-vdW-DF2 favours solid C after Ru(dmbd)(CO)3, by 0.75 eV an atom; and RuO2 after O3, by 0.71 eV an atom. The model keeps such atoms on top, for another dose to remove, so a real film may be less pure, or that solid. As the precursor lands, a ligand already lets go of much of its hold on the metal, so its binding includes that, and its first barriers aren't those of the whole molecule. Whether a search finds such a form is partly chance, and can make similar precursors' binding differ by over 2 eV. The precursor's carbon has no sink in the model's main runs, so any that stays shuts the face, and limits the growth by assumption. A lack of deposition by the precursor alone, or a window's upper end, is therefore no sign that it's stable. In the other limit, if its carbon can also become graphite with no barrier, which may be too easy, the precursor alone first goes on depositing at 275 °C in rev-vdW-DF2. Only bare C atoms and chains become graphite, so any other fragments can jam the face, and delay that by over 100 K. RuO3 leaves as fast as its vapour pressure in the model allows at 650 °C in r²SCAN+rVV10. That rate is an upper bound, and the pressure can be several powers of ten off, so any etching, onset or end of growth there is unsure. Near or below the simulated amounts of O*, DFT's layers rebuild the face or react, so their saturation is unsure, and a real face may go on reacting.", "rev-vdW-DF2": 250.0, "r²SCAN+rVV10": 250.0, "optB88-vdW": 200.0, "RPBE": 250.0}, {"member": "O3 and then H2", "note": "With shared crowding, 50 K. The precursor's own deposition leaves 225 K of rev-vdW-DF2's window if its carbon can also become graphite with no barrier. At 225 °C rev-vdW-DF2 favours solid C after Ru(dmbd)(CO)3, by 0.75 eV an atom; and RuO2 after O3, by 0.77 eV an atom. The model keeps such atoms on top, for another dose to remove, so a real film may be less pure, or that solid. As the precursor lands, a ligand already lets go of much of its hold on the metal, so its binding includes that, and its first barriers aren't those of the whole molecule. Whether a search finds such a form is partly chance, and can make similar precursors' binding differ by over 2 eV. The precursor's carbon has no sink in the model's main runs, so any that stays shuts the face, and limits the growth by assumption. A lack of deposition by the precursor alone, or a window's upper end, is therefore no sign that it's stable. In the other limit, if its carbon can also become graphite with no barrier, which may be too easy, the precursor alone first goes on depositing at 275 °C in rev-vdW-DF2. Only bare C atoms and chains become graphite, so any other fragments can jam the face, and delay that by over 100 K. RuO3 leaves as fast as its vapour pressure in the model allows at 650 °C in r²SCAN+rVV10. That rate is an upper bound, and the pressure can be several powers of ten off, so any etching, onset or end of growth there is unsure. At 150 to 200 °C in rev-vdW-DF2; 175 to 225 °C in r²SCAN+rVV10; 150 to 225 °C in optB88-vdW; 150 °C in RPBE the cycles don't settle, but swing, and their mean is given. Such swings need the model's uniform layer, and may not be real. Near or below the simulated amounts of O*, DFT's layers rebuild the face or react, so their saturation is unsure, and a real face may go on reacting.", "rev-vdW-DF2": 375.0, "r²SCAN+rVV10": 350.0, "optB88-vdW": 350.0, "RPBE": 350.0}], "agreement": {"margin": 25.0, "all methods but RPBE": {"on_each_member's_sign": {"agree": 7, "disagree": 0, "too_close_to_tell": 3}, "on_each_pair's_order": {"agree": 35, "disagree": 0, "too_close_to_tell": 10}}, "all methods": {"on_each_member's_sign": {"agree": 7, "disagree": 0, "too_close_to_tell": 3}, "on_each_pair's_order": {"agree": 33, "disagree": 0, "too_close_to_tell": 12}}, "r²SCAN+rVV10 against rev-vdW-DF2": {"on_each_member's_sign": {"agree": 7, "disagree": 0, "too_close_to_tell": 3}, "on_each_pair's_order": {"agree": 37, "disagree": 0, "too_close_to_tell": 8}, "mean_difference": -15.0, "mean_absolute_difference_as_percent_of_the_mean_size": 9.2, "mean_absolute_difference_in_changes_between_members_as_percent_of_their_mean_size": 11.2}, "optB88-vdW against rev-vdW-DF2": {"on_each_member's_sign": {"agree": 7, "disagree": 0, "too_close_to_tell": 3}, "on_each_pair's_order": {"agree": 36, "disagree": 0, "too_close_to_tell": 9}, "mean_difference": -15.0, "mean_absolute_difference_as_percent_of_the_mean_size": 12.3, "mean_absolute_difference_in_changes_between_members_as_percent_of_their_mean_size": 16.5}, "RPBE against rev-vdW-DF2": {"on_each_member's_sign": {"agree": 7, "disagree": 0, "too_close_to_tell": 3}, "on_each_pair's_order": {"agree": 36, "disagree": 0, "too_close_to_tell": 9}, "mean_difference": -17.5, "mean_absolute_difference_as_percent_of_the_mean_size": 13.8, "mean_absolute_difference_in_changes_between_members_as_percent_of_their_mean_size": 19.5}}}]}